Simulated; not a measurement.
{"formula": "Sc3Rh2Si2", "space_group": "Pbcm", "property": "Bader charges", "method": {"name": "r²SCAN, with Bader's analysis of the density", "program": "our DFT code", "known_error": "In our tests on over 100 crystals, our DFT code's and VASP's mean charges of an element differed by 0.01 e in the median, and by about 0.3 e at most, in perchlorates, where our DFT code's match a calculation with all the electrons."}, "notes": ["Sites are numbered by element in the order of the structure's list, and are given only where an element's atoms differ by 0.05 e or more.", "A Bader charge is not an oxidation state: in a salt it's usually smaller, and in an alloy it also counts how the atoms share the space.", "Our own script averages the atoms' charges, and gives any maximum of the density on a bond between two like atoms of a non-metal or metalloid to those atoms.", "Electrons between the atoms, as in an electride, count as an atom's unless the density has a maximum there."], "caution": "The crystal's structure or ground state is in some doubt; see the notes after the results.", "values": {"mean_charges_e": {"Sc": 1.57, "Rh": -1.71, "Si": -0.64}, "charges_of_unlike_sites_e": {"Si1": -0.07, "Si2": -1.22}, "mean_basin_volumes_Å3": {"Sc": 11.6, "Rh": 23.6, "Si": 20.6}}, "structure": {"cell": {"a": 5.294, "b": 7.451, "c": 12.471}, "sites": [["Sc", "4d", 0.1247, 0.2396, 0.25], ["Sc", "8e", 0.3566, 0.6014, 0.104], ["Rh", "8e", 0.15, 0.5328, 0.5907], ["Si", "4c", 0.1234, 0.25, 0], ["Si", "4d", 0.3778, 0.8848, 0.25]], "relaxed_in": "r²SCAN", "starting_structure": "a guess, made by putting other elements into another crystal's structure, and relaxing or resizing it with learned potentials"}, "ground_state": {"method": "r²SCAN", "program": "our DFT code", "energy_above_hull_meV_per_atom": 57, "magnetic_order": "ferromagnetic", "kind_of_order_is_decided_in_this_method": false}, "notes_on_the_results": {"notes": ["The remaining notes are on the crystal's structure and ground state.", "The magnetic order is undecided, since the lowest states are too close to rank with confidence. DFT often gives a metal weak moments that the real one lacks, so this one's may not be real."]}, "run_times": {"this_property": ["Our DFT code, r²SCAN single point with Bader charges (28 atoms, 180 k-points, spin-polarised): 3.0 min on 16 vCPUs (Intel Xeon)."]}}